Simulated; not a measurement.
{"formula": "MgSb6S8I4", "space_group": "P-1", "property": "orbital make-up of the electronic states", "method": {"name": "r²SCAN+rVV10, with Löwdin's projections of the states", "program": "our DFT code", "known_error": "In our tests on 61 crystals, our DFT code and VASP agreed within 0.05 eV on a centre and 1 point on a share nine times in ten, but another choice of orbitals often changes a share by 10 to 60% of itself, and typically moves a centre by 0.1 eV, or by 0.3 for an early metal's d and 0.7 for a metal's p."}, "notes": ["Our DFT code projects the states on free atoms' orbitals, made orthogonal by Löwdin's method, and our own script averages over energy, so counts and shares are approximate.", "A shell's centre is the mean energy of the middle 80% of its filled states, over all its element's atoms, and its marks are the means around their 10% and 90% points. Its count includes its share of the bonds, so a formally empty shell has one too.", "Energies are from the valence-band top, and states are counted down to −17 eV. A shell may have gaps between its marks, so its centre is a mean and needn't be a level. Weight in a distant band can pull a mark far out, and the centre too.", "The shares of the highest filled and the lowest empty state are means over any states that are degenerate with them. Those within 0.3 eV can differ, since a flatter band nearby can outweigh that state.", "The rest of the states lies in shells that aren't named, such as most elements' outer s, or in no orbital, as between the atoms. Most metals' empty p shells aren't projected on, so their neighbours' counts and shares take in part of that weight.", "These states are calculated without spin–orbit coupling, which would split I 5p and Sb 5p.", "The remaining notes are on the crystal's structure and ground state.", "The gap in r²SCAN+rVV10 is typically 20 to 30% too narrow, by our tests.", "With spin–orbit coupling a gap in r²SCAN+rVV10 is usually too narrow, so it needn't be nearer the real one than the gap without."], "structure": {"cell": {"a": 7.366, "b": 8.777, "c": 8.829, "alpha": 89.66, "beta": 108.52, "gamma": 95.7}, "sites": [["Mg", "1a", 0, 0, 0], ["Sb", "2i", 0.2211, 0.2896, 0.7905], ["Sb", "2i", 0.2389, 0.9315, 0.4324], ["Sb", "2i", 0.2447, 0.6465, 0.1437], ["S", "2i", 0.0862, 0.0049, 0.7318], ["S", "2i", 0.0841, 0.3025, 0.025], ["S", "2i", 0.0918, 0.6429, 0.3868], ["S", "2i", 0.3358, 0.9334, 0.1808], ["I", "2i", 0.3487, 0.6619, 0.8384], ["I", "2i", 0.3535, 0.2882, 0.4649]], "relaxed_in": "r²SCAN+rVV10", "starting_structure": "a guess, made by putting other elements into another crystal's structure, and relaxing or resizing it with learned potentials"}, "values": {"filled_shells": {"Sb 5s": {"electrons_per_atom": 1.9, "centre_eV": -8.07, "lower_mark_eV": -13.3, "upper_mark_eV": -1.2}, "Sb 5p": {"electrons_per_atom": 2.4, "centre_eV": null, "lower_mark_eV": null, "upper_mark_eV": -1.4}, "S 3p": {"electrons_per_atom": 4.6, "centre_eV": -2.63, "lower_mark_eV": null, "upper_mark_eV": -0.8}, "I 5p": {"electrons_per_atom": 5.3, "centre_eV": -1.52, "lower_mark_eV": -3.7, "upper_mark_eV": -0.4}}, "shares_within_0.3_eV_of_the_valence_band_top_percent": {"I 5p": 49, "S 3p": 32, "Sb 5s": 10, "Sb 5p": 7, "the rest": 2}, "shares_within_0.3_eV_of_the_conduction_band_bottom_percent": {"Sb 5p": 62, "S 3p": 13, "I 5p": 9, "Sb 5s": 2, "the rest": 14}, "shares_of_the_highest_filled_state_percent": {"I 5p": 45, "S 3p": 38, "Sb 5s": 11, "Sb 5p": 5, "the rest": 1}, "shares_of_the_lowest_empty_state_percent": {"Sb 5p": 68, "S 3p": 6, "I 5p": 5, "Sb 5s": 2, "the rest": 18}}, "ground_state": {"method": "r²SCAN+rVV10", "program": "our DFT code", "energy_above_hull_meV_per_atom": 0, "magnetic_order": "none"}, "notes_on_the_results": {"notes": ["Part of Sb 5p lies far down, among the s bands, which pull its lower mark down to −11.8 eV, and can pull its centre too, which comes out at −4.16 eV, so neither is given as a value.", "Part of S 3p lies far down, among the s bands, which pull its lower mark down to −5.8 eV, so that isn't given as a value."]}, "run_times": {"this_property": ["Our DFT code, r²SCAN+rVV10 single point with density of states (19 atoms, 36 k-points, 392-point k-mesh for the density of states): 1.7 min on 16 vCPUs (Intel Xeon)."]}}